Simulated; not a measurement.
{"formula": "Sr6Al7O16F", "space_group": "I-42d", "property": "surface energy and band edges", "of": {"face": "(0 0 1)", "terminations": ["AlF, with 2 O at 0.29 Å beneath it as cut", "2 O, with Sr at 0.31 Å beneath it as cut"]}, "method": {"name": "r²SCAN on a slab, with HSE06 for the band edges that are marked so", "program": "dft", "known_error": "We haven't tested such a face's values against measurement."}, "notes": ["The surface stress is rough: in our test on one face of a metal, it went from 0.8 to 1.9 N/m with the mesh and the thickness.", "The cut breaks 7.8 Sr–O (2.44 to 2.94 Å), 3.9 Al–O (1.75 to 1.77 Å) and 0.7 Sr–F (2.45 Å) bonds per nm², for the two new faces together.", "The slab's two sides differ, so its energy and stress are their means, and any pair of numbers is in the order of the terminations.", "The slab is bare and stoichiometric. A learned potential (PET-OMat) chose its cut and starting positions, from which r²SCAN relaxed it, with its middle held. A reconstruction may have been missed.", "The remaining notes are on the crystal's structure and ground state.", "The gap in r²SCAN is typically 20 to 30% too narrow, by our tests."], "caution": "Some of these results are doubtful; see the notes after them.", "structure": {"cell": {"a": 12.376, "c": 12.187}, "sites": [["Sr", "8c", 0, 0, 0.2993], ["Sr", "8d", 0.1057, 0.25, 0.125], ["Sr", "8d", 0.6403, 0.25, 0.125], ["Al", "4a", 0, 0, 0], ["Al", "8d", 0.3731, 0.25, 0.125], ["Al", "16e", 0.0163, 0.7301, 0.392], ["O", "16e", 0.0378, 0.2021, 0.7262], ["O", "16e", 0.048, 0.6021, 0.3373], ["O", "16e", 0.0669, 0.1907, 0.3119], ["O", "16e", 0.1474, 0.7153, 0.8309], ["F", "4b", 0, 0, 0.5]], "relaxed_in": "r²SCAN", "starting_structure": "a guess, made by putting other elements into another crystal's structure, and relaxing or resizing it with learned potentials", "slab": {"atoms": 180, "thickness_A": 18.3, "surface_cell": {"a": 12.38, "b": 12.38, "gamma": 90.0}}}, "values": {"mean_surface_energy_J_per_m2": 1.44, "ionisation_energy_eV": null, "electron_affinity_eV": null, "mean_tensile_surface_stress_averaged_over_directions_N_per_m": -0.2, "outer_atoms_move_out_from_slab_middle_A": [{"Al": -0.1, "F": -0.44}, {"O": -0.12}]}, "ground_state": {"method": "r²SCAN", "program": "dft", "energy_above_hull_meV_per_atom": 1, "magnetic_order": "none"}, "notes_on_the_results": {"notes": ["Once relaxed, the slab seems to have an electric field inside, which tilts its levels from one face to the other. So its levels are unreliable, and aren't given as values.", "The slab has next to no gap, because its faces have states of their own or charge passes between them. Moments or a larger reconstruction could open a gap and lower the energy.", "Another cut of this face, which the learned potential puts about as low or lower, wasn't calculated to the end or failed a check."]}, "run_times": {"this_property": ["The learned potential PET-OMat, first guess at the structure, which DFT may not use (60 atoms): 20 s on 4 vCPUs (AMD EPYC).", "The learned potential PET-OMat, screening and relaxations of candidate slabs, 6 runs: from 2.7 min (at most 128 atoms, 1 face) to 12 min (at most 200 atoms, 6 faces) on 16 vCPUs, summing to 45 min.", "r²SCAN single point, 21 runs: from 31 s (120 atoms, 4 k-points, cell with vacuum) to 28 min (180 atoms, 36 k-points, cell with vacuum) on 16 vCPUs, summing to 1.9 h.", "r²SCAN single point, 5 runs (60 atoms): from 70 s (16 k-points) to 2.2 min (14 k-points) on 4 vCPUs (Intel Xeon), summing to 7.7 min.", "r²SCAN single point (300 atoms, 15 k-points, cell with vacuum): 17 min on 32 vCPUs (Intel Xeon).", "r²SCAN relaxation in a fixed cell, 5 runs (cell with vacuum): from 75 s to 3.4 min (both of those: 120 atoms, 4 k-points, 8 steps) on 16 vCPUs, summing to 11 min.", "r²SCAN single point with band energies, 2 runs (180 atoms, bands at 14 k-points, cell with vacuum): 3.5 min (4 k-points) and 14 min (25 k-points) on 16 vCPUs.", "r²SCAN single point with band energies (60 atoms, 2×2×2 k-mesh, bands at 1 k-point): 32 s on 4 vCPUs (Intel Xeon).", "HSE06 single point (60 atoms, 2×2×2 k-mesh): 25 s on 32 vCPUs (Intel Xeon).", "HSE06 single point, 2 runs (120 atoms, 4 k-points, cell with vacuum): 4.3 to 7.2 min each on 16 vCPUs.", "Together these used 63 vCPU-hours.", "These runs were for 7 cuts of its faces together."]}}